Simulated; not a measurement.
{"series": "Thermal ALD from Rh(CH2CHCHCH2)Cp and O2", "what_changes": "the film or its face", "about": "These values are gathered from the members' own records, and the series may have further members that aren't given here. A pair of members is compared in the methods that have both. The methods disagree on it if two put it in opposite orders, each by more than any stated margin, and it's otherwise too close to tell if one is within that margin. Signs are counted likewise. A percentage is null where the mean size is within the margin. Agreement between methods doesn't show that they're right.", "quantities": [{"quantity": "the lowest temperature at which the film grows, limited or not, in K", "methods_and_checks": ["Our own mean-field simulations of thermal ALD on one face of the film, every 25 °C from 50 to 650 °C, with rate constants from plane-wave DFT: rev-vdW-DF2's structures and vibrations, and each functional's single points. Doses are 10 Pa of the precursor for 2 s and 100 Pa of each co-reactant for 10 s. optB88-vdW is close kin to rev-vdW-DF2, and RPBE has no dispersion, which can give a molecule a false barrier to landing. The model has only the film's own surface and buries free carbon only where a quantity says so, so it can miss the decomposition that ends a real window. It assumes that by-products never return, so that an uphill cycle can run, that a dose of Si or B limits itself, and that just one layer of a compound film can react in a cycle, and mixes freely. It also assumes that H and a co-reactant's own species don't crowd the precursor's, though in DFT's layers they do. Many windows rest on that, so a note gives rev-vdW-DF2's value with shared crowding where it differs. Each cycle has its own list of steps, whose choice can change a carbon-bearing precursor's growth hundreds of times, and decide whether there is any. A full layer can jam, since a step's products need their whole size in it, which can give a false lack of growth. Growth can be very sensitive to those sizes: making one residue 7% smaller cut one cycle's a hundredfold, and giving fragments that differ only in H their own sizes, in place of one, moved some onsets by over 200 K, in several functionals alike. Growth counts as the film's where it's near its composition, the precursor doesn't go on depositing with its residues, and no one foreign solid stays favoured, with over one atom a nm² of its foreign elements on the face, through all the doses (in unlimited growth, the precursor's) of the last cycle, or of most of the last ones where they swing. One usually is after some dose, so a real film may be impure. Growth doesn't count as self-limited where a longer dose of the precursor, or of a co-reactant with Al or Zn, was found to raise the deposit steeply, to several layers. All four functionals put every checked deposition from a halide, a carbonyl or RuO4 too far uphill, by about half of its enthalpy's mean size, so a lack of growth, or etching, may be false even where they agree. This model missed our pass mark against published processes (70% of each outcome right, and temperatures within 50 K, better than guessing their median and 75% in order). So did an earlier version, whose cases guided its changes. It ran at its own doses, on flat faces, and is fitted to no case, but wasn't built blind to any. Growth counted, self-limited or not, at any temperature that the paper tried, unless one foreign solid stayed favoured. The figures are rev-vdW-DF2's. Its new cases are too few for a pass. Of 6 processes that grew the metal, it grew it in 3, but all of those are just old cases with one more dose. In 6 that grew an oxide or a nitride, it grew no metal, but nothing else either. For 7 precursors, its temperatures of decomposition were a mean 219 K from the published ones (42% of the absolute temperature; +162 K with its sign), or 120 K (23%; +40 K) if their carbon can become graphite, against 85 K for guessing their median. Many of the published ones are only upper bounds, and one is disputed. On the old cases, which are no test of the changes, it grew the metal in 19 of the 24 that did (RPBE in 4, and rev-vdW-DF2 in 2 if every adsorbate crowds every other), and wrongly in 3 of the 11 that didn't. It was off by 78 K (16%; +58 K) in 18 lowest reported temperatures of growth, against 47 K for guessing, and by 267 K (50%; +255 K) in 8 of decomposition, or 126 K (24%; +37 K) with graphite, against 86 K. Temperatures outside 50 to 650 °C count as those ends, and without graphite 9 of the 15 precursors didn't decompose below 650 °C. Most of the processes that grew the metal burn the ligands of Ru, Rh or Ir, and none confirms the model's growth from a chloride, or of a silicide or an aluminide. The model also missed our pass mark on published processes for Co, Cu, Ni, Pt, W and four nitrides, with no silicide or aluminide among them. They were listed beforehand, but the model was then changed after runs on closely related cycles, and a few weren't calculated. In rev-vdW-DF2 it grew the metal in 13 of 15 that did (7 if every adsorbate crowds every other, and 4 in RPBE), though two of those were only a Cu precursor's own decomposition. The count stayed at 13 until more of nitrogen's steps were added, which made it 14, but that came after these results had been seen, so the gain is no test. It grew the metal in just 2 of 12 more that had been set aside as poorer tests. It grew a conducting nitride in 2 of 10 that did, and only from 450 °C. Of 28 that gave an oxide, another nitride or nothing, it wrongly grew the conductor in 11 (4 with that crowding), and nothing in 14. With O₂ or O₃ as the only co-reactant, all 12 processes of Co, Cu, Ni and W really gave oxides, but it gave the metal in 7. It was off by a mean 122 K (23% of the absolute temperature; +89 K with its sign) in 11 lowest reported temperatures of growth, most of all on the nitrides, against 79 K for guessing their median. In 11 temperatures of decomposition, many only bounds and none on Cu or Ni, it was off by 264 K (51%; +264 K), or 135 K (26%; +84 K) with graphite, against 66 K. Those figures count as 650 °C the 2 that didn't grow below that, and the 7 that didn't decompose (1 with graphite)."], "members": [{"member": "Rh(100)", "note": "With shared crowding, 548 K. The cycles already deposit from 448 K in optB88-vdW (solid RhO2), and only the favouring of that solid keeps this from counting. How much of it would form wasn't calculated. At 300 °C rev-vdW-DF2 favours solid C after Rh(CH2CHCHCH2)Cp, by 0.98 eV an atom; and RhO2 after O2, by 0.44 eV an atom. The model keeps such atoms on top, for another dose to remove, so a real film may be less pure, or that solid. As the precursor lands, a ligand already lets go of much of its hold on the metal, so its binding includes that, and its first barriers aren't those of the whole molecule. Whether a search finds such a form is partly chance, and can make similar precursors' binding differ by over 2 eV. The precursor's carbon has no sink in the model's main runs, so any that stays shuts the face, and limits the growth by assumption. A lack of deposition by the precursor alone, or a window's upper end, is therefore no sign that it's stable. In the other limit, if its carbon can also become graphite with no barrier, which may be too easy, the precursor alone first goes on depositing at 275 °C in rev-vdW-DF2. Only bare C atoms and chains become graphite, so any other fragments can jam the face, and delay that by over 100 K. RhO2 leaves as fast as its vapour pressure in the model allows at 350 to 425 °C in RPBE. That rate is an upper bound, and the pressure can be several powers of ten off, so any etching, onset or end of growth there is unsure. At 175 °C in rev-vdW-DF2 the cycles don't settle, but swing, and their mean is given. Such swings need the model's uniform layer, and may not be real. Up to 400 °C the film is etched as RhO2 in only some functionals (400 °C in RPBE), so that may be their error. At 400 °C that gas's vapour pressure is about 1e-16 Pa in rev-vdW-DF2, 1e-21 Pa in r²SCAN+rVV10, 1e-17 Pa in optB88-vdW and 1e-4 Pa in RPBE. Near or below the simulated amounts of O*, DFT's layers rebuild the face or react, so their saturation is unsure, and a real face may go on reacting.", "rev-vdW-DF2": 448.0, "r²SCAN+rVV10": 448.0, "optB88-vdW": 473.0, "RPBE": 448.0}, {"member": "Rh(111)", "note": "With shared crowding, 698 K. The cycles already deposit from 398 K in rev-vdW-DF2 (solid C), 473 K in r²SCAN+rVV10 (solid C), 423 K in optB88-vdW (solid C) and 448 K in RPBE (solid C), and only the favouring of that solid keeps this from counting. How much of it would form wasn't calculated. At 300 °C rev-vdW-DF2 favours solid C after Rh(CH2CHCHCH2)Cp, by 0.90 eV an atom; and RhO2 after O2, by 0.40 eV an atom. The model keeps such atoms on top, for another dose to remove, so a real film may be less pure, or that solid. As the precursor lands, a ligand already lets go of much of its hold on the metal, so its binding includes that, and its first barriers aren't those of the whole molecule. Whether a search finds such a form is partly chance, and can make similar precursors' binding differ by over 2 eV. The precursor's carbon has no sink in the model's main runs, so any that stays shuts the face, and limits the growth by assumption. A lack of deposition by the precursor alone, or a window's upper end, is therefore no sign that it's stable. In the other limit, if its carbon can also become graphite with no barrier, which may be too easy, the precursor alone first goes on depositing at 450 °C in rev-vdW-DF2. Only bare C atoms and chains become graphite, so any other fragments can jam the face, and delay that by over 100 K. RhO2 leaves as fast as its vapour pressure in the model allows at 350 to 400 °C in RPBE. That rate is an upper bound, and the pressure can be several powers of ten off, so any etching, onset or end of growth there is unsure.", "rev-vdW-DF2": 448.0, "r²SCAN+rVV10": 498.0, "optB88-vdW": 473.0, "RPBE": 498.0}, {"member": "Rh(211)", "note": "With shared crowding, 648 K. The cycles already deposit from 623 K in r²SCAN+rVV10 (solid Rh2O3) and 423 K in RPBE (solid C), and only the favouring of that solid keeps this from counting. How much of it would form wasn't calculated. At 350 °C rev-vdW-DF2 favours solid C after Rh(CH2CHCHCH2)Cp, by 0.60 eV an atom; and RhO2 after O2, by 0.39 eV an atom. The model keeps such atoms on top, for another dose to remove, so a real film may be less pure, or that solid. In the model all sites are alike, and each fragment and top has the best place that was found, so on this face every site can act as the step's edge, and the terraces have no paths of their own. As the precursor lands, a ligand already lets go of much of its hold on the metal, so its binding includes that, and its first barriers aren't those of the whole molecule. Whether a search finds such a form is partly chance, and can make similar precursors' binding differ by over 2 eV. The precursor's carbon has no sink in the model's main runs, so any that stays shuts the face, and limits the growth by assumption. A lack of deposition by the precursor alone, or a window's upper end, is therefore no sign that it's stable. In the other limit, if its carbon can also become graphite with no barrier, which may be too easy, the precursor alone first goes on depositing at 325 °C in rev-vdW-DF2. Only bare C atoms and chains become graphite, so any other fragments can jam the face, and delay that by over 100 K. RhO2 leaves as fast as its vapour pressure in the model allows at 350 to 425 °C in RPBE. That rate is an upper bound, and the pressure can be several powers of ten off, so any etching, onset or end of growth there is unsure. In rev-vdW-DF2 at 50 to 75 and 325 to 650 °C the cycles leave over 1.5 units of adsorbed oxide on each nm². It's crowded by its footprint, a rough rule on which the growth can depend strongly. Near or below the simulated amounts of O*, DFT's layers rebuild the face or react, so their saturation is unsure, and a real face may go on reacting.", "rev-vdW-DF2": 548.0, "r²SCAN+rVV10": 673.0, "optB88-vdW": 548.0, "RPBE": 448.0}], "agreement": {"margin": 25.0, "all methods but RPBE": {"on_each_member's_sign": {"agree": 3, "disagree": 0}, "on_each_pair's_order": {"agree": 2, "disagree": 0, "too_close_to_tell": 1}}, "all methods": {"on_each_member's_sign": {"agree": 3, "disagree": 0}, "on_each_pair's_order": {"agree": 0, "disagree": 1, "too_close_to_tell": 2}}, "r²SCAN+rVV10 against rev-vdW-DF2": {"on_each_member's_sign": {"agree": 3, "disagree": 0}, "on_each_pair's_order": {"agree": 2, "disagree": 0, "too_close_to_tell": 1}, "mean_difference": 58.3, "mean_absolute_difference_as_percent_of_the_mean_size": 12.1, "mean_absolute_difference_in_changes_between_members_as_percent_of_their_mean_size": 125.0}, "optB88-vdW against rev-vdW-DF2": {"on_each_member's_sign": {"agree": 3, "disagree": 0}, "on_each_pair's_order": {"agree": 2, "disagree": 0, "too_close_to_tell": 1}, "mean_difference": 16.7, "mean_absolute_difference_as_percent_of_the_mean_size": 3.5, "mean_absolute_difference_in_changes_between_members_as_percent_of_their_mean_size": 25.0}, "RPBE against rev-vdW-DF2": {"on_each_member's_sign": {"agree": 3, "disagree": 0}, "on_each_pair's_order": {"agree": 0, "disagree": 1, "too_close_to_tell": 2}, "mean_difference": -16.7, "mean_absolute_difference_as_percent_of_the_mean_size": 10.4, "mean_absolute_difference_in_changes_between_members_as_percent_of_their_mean_size": 150.0}}}, {"quantity": "the lowest temperature at which one dose of the precursor by itself leaves a C atom a nm² in broken ligands, in K", "methods_and_checks": ["Our own mean-field simulations of thermal ALD on one face of the film, every 25 °C from 50 to 650 °C, with rate constants from plane-wave DFT: rev-vdW-DF2's structures and vibrations, and each functional's single points. Doses are 10 Pa of the precursor for 2 s and 100 Pa of each co-reactant for 10 s. optB88-vdW is close kin to rev-vdW-DF2, and RPBE has no dispersion, which can give a molecule a false barrier to landing. The model has only the film's own surface and buries free carbon only where a quantity says so, so it can miss the decomposition that ends a real window. It assumes that by-products never return, so that an uphill cycle can run, that a dose of Si or B limits itself, and that just one layer of a compound film can react in a cycle, and mixes freely. It also assumes that H and a co-reactant's own species don't crowd the precursor's, though in DFT's layers they do. Many windows rest on that, so a note gives rev-vdW-DF2's value with shared crowding where it differs. Each cycle has its own list of steps, whose choice can change a carbon-bearing precursor's growth hundreds of times, and decide whether there is any. A full layer can jam, since a step's products need their whole size in it, which can give a false lack of growth. Growth can be very sensitive to those sizes: making one residue 7% smaller cut one cycle's a hundredfold, and giving fragments that differ only in H their own sizes, in place of one, moved some onsets by over 200 K, in several functionals alike. Growth counts as the film's where it's near its composition, the precursor doesn't go on depositing with its residues, and no one foreign solid stays favoured, with over one atom a nm² of its foreign elements on the face, through all the doses (in unlimited growth, the precursor's) of the last cycle, or of most of the last ones where they swing. One usually is after some dose, so a real film may be impure. Growth doesn't count as self-limited where a longer dose of the precursor, or of a co-reactant with Al or Zn, was found to raise the deposit steeply, to several layers. All four functionals put every checked deposition from a halide, a carbonyl or RuO4 too far uphill, by about half of its enthalpy's mean size, so a lack of growth, or etching, may be false even where they agree. This model missed our pass mark against published processes (70% of each outcome right, and temperatures within 50 K, better than guessing their median and 75% in order). So did an earlier version, whose cases guided its changes. It ran at its own doses, on flat faces, and is fitted to no case, but wasn't built blind to any. Growth counted, self-limited or not, at any temperature that the paper tried, unless one foreign solid stayed favoured. The figures are rev-vdW-DF2's. Its new cases are too few for a pass. Of 6 processes that grew the metal, it grew it in 3, but all of those are just old cases with one more dose. In 6 that grew an oxide or a nitride, it grew no metal, but nothing else either. For 7 precursors, its temperatures of decomposition were a mean 219 K from the published ones (42% of the absolute temperature; +162 K with its sign), or 120 K (23%; +40 K) if their carbon can become graphite, against 85 K for guessing their median. Many of the published ones are only upper bounds, and one is disputed. On the old cases, which are no test of the changes, it grew the metal in 19 of the 24 that did (RPBE in 4, and rev-vdW-DF2 in 2 if every adsorbate crowds every other), and wrongly in 3 of the 11 that didn't. It was off by 78 K (16%; +58 K) in 18 lowest reported temperatures of growth, against 47 K for guessing, and by 267 K (50%; +255 K) in 8 of decomposition, or 126 K (24%; +37 K) with graphite, against 86 K. Temperatures outside 50 to 650 °C count as those ends, and without graphite 9 of the 15 precursors didn't decompose below 650 °C. Most of the processes that grew the metal burn the ligands of Ru, Rh or Ir, and none confirms the model's growth from a chloride, or of a silicide or an aluminide. The model also missed our pass mark on published processes for Co, Cu, Ni, Pt, W and four nitrides, with no silicide or aluminide among them. They were listed beforehand, but the model was then changed after runs on closely related cycles, and a few weren't calculated. In rev-vdW-DF2 it grew the metal in 13 of 15 that did (7 if every adsorbate crowds every other, and 4 in RPBE), though two of those were only a Cu precursor's own decomposition. The count stayed at 13 until more of nitrogen's steps were added, which made it 14, but that came after these results had been seen, so the gain is no test. It grew the metal in just 2 of 12 more that had been set aside as poorer tests. It grew a conducting nitride in 2 of 10 that did, and only from 450 °C. Of 28 that gave an oxide, another nitride or nothing, it wrongly grew the conductor in 11 (4 with that crowding), and nothing in 14. With O₂ or O₃ as the only co-reactant, all 12 processes of Co, Cu, Ni and W really gave oxides, but it gave the metal in 7. It was off by a mean 122 K (23% of the absolute temperature; +89 K with its sign) in 11 lowest reported temperatures of growth, most of all on the nitrides, against 79 K for guessing their median. In 11 temperatures of decomposition, many only bounds and none on Cu or Ni, it was off by 264 K (51%; +264 K), or 135 K (26%; +84 K) with graphite, against 66 K. Those figures count as 650 °C the 2 that didn't grow below that, and the 7 that didn't decompose (1 with graphite)."], "members": [{"member": "Rh(100)", "note": "Perhaps lower in rev-vdW-DF2, r²SCAN+rVV10, optB88-vdW and RPBE. As the precursor lands, a ligand already lets go of much of its hold on the metal, so its binding includes that, and its first barriers aren't those of the whole molecule. Whether a search finds such a form is partly chance, and can make similar precursors' binding differ by over 2 eV. The precursor's carbon has no sink in the model's main runs, so any that stays shuts the face, and limits the growth by assumption. A lack of deposition by the precursor alone, or a window's upper end, is therefore no sign that it's stable. In the other limit, if its carbon can also become graphite with no barrier, which may be too easy, the precursor alone first goes on depositing at 275 °C in rev-vdW-DF2. Only bare C atoms and chains become graphite, so any other fragments can jam the face, and delay that by over 100 K.", "rev-vdW-DF2": 323.0, "r²SCAN+rVV10": 323.0, "optB88-vdW": 323.0, "RPBE": 323.0}, {"member": "Rh(111)", "note": "Perhaps lower in rev-vdW-DF2, r²SCAN+rVV10, optB88-vdW and RPBE. As the precursor lands, a ligand already lets go of much of its hold on the metal, so its binding includes that, and its first barriers aren't those of the whole molecule. Whether a search finds such a form is partly chance, and can make similar precursors' binding differ by over 2 eV. The precursor's carbon has no sink in the model's main runs, so any that stays shuts the face, and limits the growth by assumption. A lack of deposition by the precursor alone, or a window's upper end, is therefore no sign that it's stable. In the other limit, if its carbon can also become graphite with no barrier, which may be too easy, the precursor alone first goes on depositing at 450 °C in rev-vdW-DF2. Only bare C atoms and chains become graphite, so any other fragments can jam the face, and delay that by over 100 K.", "rev-vdW-DF2": 323.0, "r²SCAN+rVV10": 323.0, "optB88-vdW": 323.0, "RPBE": 323.0}, {"member": "Rh(211)", "note": "Perhaps lower in rev-vdW-DF2, r²SCAN+rVV10 and optB88-vdW. In the model all sites are alike, and each fragment and top has the best place that was found, so on this face every site can act as the step's edge, and the terraces have no paths of their own. As the precursor lands, a ligand already lets go of much of its hold on the metal, so its binding includes that, and its first barriers aren't those of the whole molecule. Whether a search finds such a form is partly chance, and can make similar precursors' binding differ by over 2 eV. The precursor's carbon has no sink in the model's main runs, so any that stays shuts the face, and limits the growth by assumption. A lack of deposition by the precursor alone, or a window's upper end, is therefore no sign that it's stable. In the other limit, if its carbon can also become graphite with no barrier, which may be too easy, the precursor alone first goes on depositing at 325 °C in rev-vdW-DF2. Only bare C atoms and chains become graphite, so any other fragments can jam the face, and delay that by over 100 K.", "rev-vdW-DF2": 323.0, "r²SCAN+rVV10": 323.0, "optB88-vdW": 323.0, "RPBE": 348.0}], "agreement": {"margin": 25.0, "all methods but RPBE": {"on_each_member's_sign": {"agree": 3, "disagree": 0}, "on_each_pair's_order": {"agree": 0, "disagree": 0, "too_close_to_tell": 3}}, "all methods": {"on_each_member's_sign": {"agree": 3, "disagree": 0}, "on_each_pair's_order": {"agree": 0, "disagree": 0, "too_close_to_tell": 3}}, "r²SCAN+rVV10 against rev-vdW-DF2": {"on_each_member's_sign": {"agree": 3, "disagree": 0}, "on_each_pair's_order": {"agree": 0, "disagree": 0, "too_close_to_tell": 3}, "mean_difference": 0.0, "mean_absolute_difference_as_percent_of_the_mean_size": 0.0, "mean_absolute_difference_in_changes_between_members_as_percent_of_their_mean_size": null}, "optB88-vdW against rev-vdW-DF2": {"on_each_member's_sign": {"agree": 3, "disagree": 0}, "on_each_pair's_order": {"agree": 0, "disagree": 0, "too_close_to_tell": 3}, "mean_difference": 0.0, "mean_absolute_difference_as_percent_of_the_mean_size": 0.0, "mean_absolute_difference_in_changes_between_members_as_percent_of_their_mean_size": null}, "RPBE against rev-vdW-DF2": {"on_each_member's_sign": {"agree": 3, "disagree": 0}, "on_each_pair's_order": {"agree": 0, "disagree": 0, "too_close_to_tell": 3}, "mean_difference": 8.33, "mean_absolute_difference_as_percent_of_the_mean_size": 2.6, "mean_absolute_difference_in_changes_between_members_as_percent_of_their_mean_size": null}}}, {"quantity": "the lowest temperature at which the precursor by itself goes on depositing if its carbon can also become graphite with no barrier, in K", "methods_and_checks": ["Our own mean-field simulations of thermal ALD on one face of the film, every 25 °C from 50 to 650 °C, with rate constants from plane-wave DFT: rev-vdW-DF2's structures and vibrations, and each functional's single points. Doses are 10 Pa of the precursor for 2 s and 100 Pa of each co-reactant for 10 s. optB88-vdW is close kin to rev-vdW-DF2, and RPBE has no dispersion, which can give a molecule a false barrier to landing. The model has only the film's own surface and buries free carbon only where a quantity says so, so it can miss the decomposition that ends a real window. It assumes that by-products never return, so that an uphill cycle can run, that a dose of Si or B limits itself, and that just one layer of a compound film can react in a cycle, and mixes freely. It also assumes that H and a co-reactant's own species don't crowd the precursor's, though in DFT's layers they do. Many windows rest on that, so a note gives rev-vdW-DF2's value with shared crowding where it differs. Each cycle has its own list of steps, whose choice can change a carbon-bearing precursor's growth hundreds of times, and decide whether there is any. A full layer can jam, since a step's products need their whole size in it, which can give a false lack of growth. Growth can be very sensitive to those sizes: making one residue 7% smaller cut one cycle's a hundredfold, and giving fragments that differ only in H their own sizes, in place of one, moved some onsets by over 200 K, in several functionals alike. Growth counts as the film's where it's near its composition, the precursor doesn't go on depositing with its residues, and no one foreign solid stays favoured, with over one atom a nm² of its foreign elements on the face, through all the doses (in unlimited growth, the precursor's) of the last cycle, or of most of the last ones where they swing. One usually is after some dose, so a real film may be impure. Growth doesn't count as self-limited where a longer dose of the precursor, or of a co-reactant with Al or Zn, was found to raise the deposit steeply, to several layers. All four functionals put every checked deposition from a halide, a carbonyl or RuO4 too far uphill, by about half of its enthalpy's mean size, so a lack of growth, or etching, may be false even where they agree. This model missed our pass mark against published processes (70% of each outcome right, and temperatures within 50 K, better than guessing their median and 75% in order). So did an earlier version, whose cases guided its changes. It ran at its own doses, on flat faces, and is fitted to no case, but wasn't built blind to any. Growth counted, self-limited or not, at any temperature that the paper tried, unless one foreign solid stayed favoured. The figures are rev-vdW-DF2's. Its new cases are too few for a pass. Of 6 processes that grew the metal, it grew it in 3, but all of those are just old cases with one more dose. In 6 that grew an oxide or a nitride, it grew no metal, but nothing else either. For 7 precursors, its temperatures of decomposition were a mean 219 K from the published ones (42% of the absolute temperature; +162 K with its sign), or 120 K (23%; +40 K) if their carbon can become graphite, against 85 K for guessing their median. Many of the published ones are only upper bounds, and one is disputed. On the old cases, which are no test of the changes, it grew the metal in 19 of the 24 that did (RPBE in 4, and rev-vdW-DF2 in 2 if every adsorbate crowds every other), and wrongly in 3 of the 11 that didn't. It was off by 78 K (16%; +58 K) in 18 lowest reported temperatures of growth, against 47 K for guessing, and by 267 K (50%; +255 K) in 8 of decomposition, or 126 K (24%; +37 K) with graphite, against 86 K. Temperatures outside 50 to 650 °C count as those ends, and without graphite 9 of the 15 precursors didn't decompose below 650 °C. Most of the processes that grew the metal burn the ligands of Ru, Rh or Ir, and none confirms the model's growth from a chloride, or of a silicide or an aluminide. The model also missed our pass mark on published processes for Co, Cu, Ni, Pt, W and four nitrides, with no silicide or aluminide among them. They were listed beforehand, but the model was then changed after runs on closely related cycles, and a few weren't calculated. In rev-vdW-DF2 it grew the metal in 13 of 15 that did (7 if every adsorbate crowds every other, and 4 in RPBE), though two of those were only a Cu precursor's own decomposition. The count stayed at 13 until more of nitrogen's steps were added, which made it 14, but that came after these results had been seen, so the gain is no test. It grew the metal in just 2 of 12 more that had been set aside as poorer tests. It grew a conducting nitride in 2 of 10 that did, and only from 450 °C. Of 28 that gave an oxide, another nitride or nothing, it wrongly grew the conductor in 11 (4 with that crowding), and nothing in 14. With O₂ or O₃ as the only co-reactant, all 12 processes of Co, Cu, Ni and W really gave oxides, but it gave the metal in 7. It was off by a mean 122 K (23% of the absolute temperature; +89 K with its sign) in 11 lowest reported temperatures of growth, most of all on the nitrides, against 79 K for guessing their median. In 11 temperatures of decomposition, many only bounds and none on Cu or Ni, it was off by 264 K (51%; +264 K), or 135 K (26%; +84 K) with graphite, against 66 K. Those figures count as 650 °C the 2 that didn't grow below that, and the 7 that didn't decompose (1 with graphite)."], "members": [{"member": "Rh(100)", "note": "As the precursor lands, a ligand already lets go of much of its hold on the metal, so its binding includes that, and its first barriers aren't those of the whole molecule. Whether a search finds such a form is partly chance, and can make similar precursors' binding differ by over 2 eV. The precursor's carbon has no sink in the model's main runs, so any that stays shuts the face, and limits the growth by assumption. A lack of deposition by the precursor alone, or a window's upper end, is therefore no sign that it's stable. In the other limit, if its carbon can also become graphite with no barrier, which may be too easy, the precursor alone first goes on depositing at 275 °C in rev-vdW-DF2. Only bare C atoms and chains become graphite, so any other fragments can jam the face, and delay that by over 100 K.", "rev-vdW-DF2": 548.0, "r²SCAN+rVV10": 623.0, "optB88-vdW": 473.0, "RPBE": 473.0}, {"member": "Rh(111)", "note": "As the precursor lands, a ligand already lets go of much of its hold on the metal, so its binding includes that, and its first barriers aren't those of the whole molecule. Whether a search finds such a form is partly chance, and can make similar precursors' binding differ by over 2 eV. The precursor's carbon has no sink in the model's main runs, so any that stays shuts the face, and limits the growth by assumption. A lack of deposition by the precursor alone, or a window's upper end, is therefore no sign that it's stable. In the other limit, if its carbon can also become graphite with no barrier, which may be too easy, the precursor alone first goes on depositing at 450 °C in rev-vdW-DF2. Only bare C atoms and chains become graphite, so any other fragments can jam the face, and delay that by over 100 K.", "rev-vdW-DF2": 723.0, "r²SCAN+rVV10": 773.0, "optB88-vdW": 723.0, "RPBE": 648.0}, {"member": "Rh(211)", "note": "With shared crowding, 473 K. In the model all sites are alike, and each fragment and top has the best place that was found, so on this face every site can act as the step's edge, and the terraces have no paths of their own. As the precursor lands, a ligand already lets go of much of its hold on the metal, so its binding includes that, and its first barriers aren't those of the whole molecule. Whether a search finds such a form is partly chance, and can make similar precursors' binding differ by over 2 eV. The precursor's carbon has no sink in the model's main runs, so any that stays shuts the face, and limits the growth by assumption. A lack of deposition by the precursor alone, or a window's upper end, is therefore no sign that it's stable. In the other limit, if its carbon can also become graphite with no barrier, which may be too easy, the precursor alone first goes on depositing at 325 °C in rev-vdW-DF2. Only bare C atoms and chains become graphite, so any other fragments can jam the face, and delay that by over 100 K.", "rev-vdW-DF2": 598.0, "r²SCAN+rVV10": 648.0, "optB88-vdW": 623.0, "RPBE": 523.0}], "agreement": {"margin": 25.0, "all methods but RPBE": {"on_each_member's_sign": {"agree": 3, "disagree": 0}, "on_each_pair's_order": {"agree": 2, "disagree": 0, "too_close_to_tell": 1}}, "all methods": {"on_each_member's_sign": {"agree": 3, "disagree": 0}, "on_each_pair's_order": {"agree": 2, "disagree": 0, "too_close_to_tell": 1}}, "r²SCAN+rVV10 against rev-vdW-DF2": {"on_each_member's_sign": {"agree": 3, "disagree": 0}, "on_each_pair's_order": {"agree": 2, "disagree": 0, "too_close_to_tell": 1}, "mean_difference": 58.3, "mean_absolute_difference_as_percent_of_the_mean_size": 9.4, "mean_absolute_difference_in_changes_between_members_as_percent_of_their_mean_size": 14.3}, "optB88-vdW against rev-vdW-DF2": {"on_each_member's_sign": {"agree": 3, "disagree": 0}, "on_each_pair's_order": {"agree": 3, "disagree": 0}, "mean_difference": -16.7, "mean_absolute_difference_as_percent_of_the_mean_size": 5.4, "mean_absolute_difference_in_changes_between_members_as_percent_of_their_mean_size": 57.1}, "RPBE against rev-vdW-DF2": {"on_each_member's_sign": {"agree": 3, "disagree": 0}, "on_each_pair's_order": {"agree": 3, "disagree": 0}, "mean_difference": -75.0, "mean_absolute_difference_as_percent_of_the_mean_size": 12.0, "mean_absolute_difference_in_changes_between_members_as_percent_of_their_mean_size": 0.0}}}, {"quantity": "the width of the film's window of self-limited growth up to 400 °C, in K (25 for each temperature in it)", "methods_and_checks": ["Our own mean-field simulations of thermal ALD on one face of the film, every 25 °C from 50 to 650 °C, with rate constants from plane-wave DFT: rev-vdW-DF2's structures and vibrations, and each functional's single points. Doses are 10 Pa of the precursor for 2 s and 100 Pa of each co-reactant for 10 s. optB88-vdW is close kin to rev-vdW-DF2, and RPBE has no dispersion, which can give a molecule a false barrier to landing. The model has only the film's own surface and buries free carbon only where a quantity says so, so it can miss the decomposition that ends a real window. It assumes that by-products never return, so that an uphill cycle can run, that a dose of Si or B limits itself, and that just one layer of a compound film can react in a cycle, and mixes freely. It also assumes that H and a co-reactant's own species don't crowd the precursor's, though in DFT's layers they do. Many windows rest on that, so a note gives rev-vdW-DF2's value with shared crowding where it differs. Each cycle has its own list of steps, whose choice can change a carbon-bearing precursor's growth hundreds of times, and decide whether there is any. A full layer can jam, since a step's products need their whole size in it, which can give a false lack of growth. Growth can be very sensitive to those sizes: making one residue 7% smaller cut one cycle's a hundredfold, and giving fragments that differ only in H their own sizes, in place of one, moved some onsets by over 200 K, in several functionals alike. Growth counts as the film's where it's near its composition, the precursor doesn't go on depositing with its residues, and no one foreign solid stays favoured, with over one atom a nm² of its foreign elements on the face, through all the doses (in unlimited growth, the precursor's) of the last cycle, or of most of the last ones where they swing. One usually is after some dose, so a real film may be impure. Growth doesn't count as self-limited where a longer dose of the precursor, or of a co-reactant with Al or Zn, was found to raise the deposit steeply, to several layers. All four functionals put every checked deposition from a halide, a carbonyl or RuO4 too far uphill, by about half of its enthalpy's mean size, so a lack of growth, or etching, may be false even where they agree. This model missed our pass mark against published processes (70% of each outcome right, and temperatures within 50 K, better than guessing their median and 75% in order). So did an earlier version, whose cases guided its changes. It ran at its own doses, on flat faces, and is fitted to no case, but wasn't built blind to any. Growth counted, self-limited or not, at any temperature that the paper tried, unless one foreign solid stayed favoured. The figures are rev-vdW-DF2's. Its new cases are too few for a pass. Of 6 processes that grew the metal, it grew it in 3, but all of those are just old cases with one more dose. In 6 that grew an oxide or a nitride, it grew no metal, but nothing else either. For 7 precursors, its temperatures of decomposition were a mean 219 K from the published ones (42% of the absolute temperature; +162 K with its sign), or 120 K (23%; +40 K) if their carbon can become graphite, against 85 K for guessing their median. Many of the published ones are only upper bounds, and one is disputed. On the old cases, which are no test of the changes, it grew the metal in 19 of the 24 that did (RPBE in 4, and rev-vdW-DF2 in 2 if every adsorbate crowds every other), and wrongly in 3 of the 11 that didn't. It was off by 78 K (16%; +58 K) in 18 lowest reported temperatures of growth, against 47 K for guessing, and by 267 K (50%; +255 K) in 8 of decomposition, or 126 K (24%; +37 K) with graphite, against 86 K. Temperatures outside 50 to 650 °C count as those ends, and without graphite 9 of the 15 precursors didn't decompose below 650 °C. Most of the processes that grew the metal burn the ligands of Ru, Rh or Ir, and none confirms the model's growth from a chloride, or of a silicide or an aluminide. The model also missed our pass mark on published processes for Co, Cu, Ni, Pt, W and four nitrides, with no silicide or aluminide among them. They were listed beforehand, but the model was then changed after runs on closely related cycles, and a few weren't calculated. In rev-vdW-DF2 it grew the metal in 13 of 15 that did (7 if every adsorbate crowds every other, and 4 in RPBE), though two of those were only a Cu precursor's own decomposition. The count stayed at 13 until more of nitrogen's steps were added, which made it 14, but that came after these results had been seen, so the gain is no test. It grew the metal in just 2 of 12 more that had been set aside as poorer tests. It grew a conducting nitride in 2 of 10 that did, and only from 450 °C. Of 28 that gave an oxide, another nitride or nothing, it wrongly grew the conductor in 11 (4 with that crowding), and nothing in 14. With O₂ or O₃ as the only co-reactant, all 12 processes of Co, Cu, Ni and W really gave oxides, but it gave the metal in 7. It was off by a mean 122 K (23% of the absolute temperature; +89 K with its sign) in 11 lowest reported temperatures of growth, most of all on the nitrides, against 79 K for guessing their median. In 11 temperatures of decomposition, many only bounds and none on Cu or Ni, it was off by 264 K (51%; +264 K), or 135 K (26%; +84 K) with graphite, against 66 K. Those figures count as 650 °C the 2 that didn't grow below that, and the 7 that didn't decompose (1 with graphite)."], "members": [{"member": "Rh(100)", "note": "With shared crowding, 125 K. The precursor's own deposition leaves 100 K of rev-vdW-DF2's window if its carbon can also become graphite with no barrier. At 300 °C rev-vdW-DF2 favours solid C after Rh(CH2CHCHCH2)Cp, by 0.98 eV an atom; and RhO2 after O2, by 0.44 eV an atom. The model keeps such atoms on top, for another dose to remove, so a real film may be less pure, or that solid. As the precursor lands, a ligand already lets go of much of its hold on the metal, so its binding includes that, and its first barriers aren't those of the whole molecule. Whether a search finds such a form is partly chance, and can make similar precursors' binding differ by over 2 eV. The precursor's carbon has no sink in the model's main runs, so any that stays shuts the face, and limits the growth by assumption. A lack of deposition by the precursor alone, or a window's upper end, is therefore no sign that it's stable. In the other limit, if its carbon can also become graphite with no barrier, which may be too easy, the precursor alone first goes on depositing at 275 °C in rev-vdW-DF2. Only bare C atoms and chains become graphite, so any other fragments can jam the face, and delay that by over 100 K. RhO2 leaves as fast as its vapour pressure in the model allows at 350 to 425 °C in RPBE. That rate is an upper bound, and the pressure can be several powers of ten off, so any etching, onset or end of growth there is unsure. At 175 °C in rev-vdW-DF2 the cycles don't settle, but swing, and their mean is given. Such swings need the model's uniform layer, and may not be real. Up to 400 °C the film is etched as RhO2 in only some functionals (400 °C in RPBE), so that may be their error. At 400 °C that gas's vapour pressure is about 1e-16 Pa in rev-vdW-DF2, 1e-21 Pa in r²SCAN+rVV10, 1e-17 Pa in optB88-vdW and 1e-4 Pa in RPBE. Near or below the simulated amounts of O*, DFT's layers rebuild the face or react, so their saturation is unsure, and a real face may go on reacting.", "rev-vdW-DF2": 250.0, "r²SCAN+rVV10": 250.0, "optB88-vdW": 225.0, "RPBE": 225.0}, {"member": "Rh(111)", "note": "With shared crowding, 0 K. At 300 °C rev-vdW-DF2 favours solid C after Rh(CH2CHCHCH2)Cp, by 0.90 eV an atom; and RhO2 after O2, by 0.40 eV an atom. The model keeps such atoms on top, for another dose to remove, so a real film may be less pure, or that solid. As the precursor lands, a ligand already lets go of much of its hold on the metal, so its binding includes that, and its first barriers aren't those of the whole molecule. Whether a search finds such a form is partly chance, and can make similar precursors' binding differ by over 2 eV. The precursor's carbon has no sink in the model's main runs, so any that stays shuts the face, and limits the growth by assumption. A lack of deposition by the precursor alone, or a window's upper end, is therefore no sign that it's stable. In the other limit, if its carbon can also become graphite with no barrier, which may be too easy, the precursor alone first goes on depositing at 450 °C in rev-vdW-DF2. Only bare C atoms and chains become graphite, so any other fragments can jam the face, and delay that by over 100 K. RhO2 leaves as fast as its vapour pressure in the model allows at 350 to 400 °C in RPBE. That rate is an upper bound, and the pressure can be several powers of ten off, so any etching, onset or end of growth there is unsure.", "rev-vdW-DF2": 250.0, "r²SCAN+rVV10": 200.0, "optB88-vdW": 225.0, "RPBE": 175.0}, {"member": "Rh(211)", "note": "With shared crowding, 50 K. The precursor's own deposition leaves 50 K of rev-vdW-DF2's window if its carbon can also become graphite with no barrier. At 350 °C rev-vdW-DF2 favours solid C after Rh(CH2CHCHCH2)Cp, by 0.60 eV an atom; and RhO2 after O2, by 0.39 eV an atom. The model keeps such atoms on top, for another dose to remove, so a real film may be less pure, or that solid. In the model all sites are alike, and each fragment and top has the best place that was found, so on this face every site can act as the step's edge, and the terraces have no paths of their own. As the precursor lands, a ligand already lets go of much of its hold on the metal, so its binding includes that, and its first barriers aren't those of the whole molecule. Whether a search finds such a form is partly chance, and can make similar precursors' binding differ by over 2 eV. The precursor's carbon has no sink in the model's main runs, so any that stays shuts the face, and limits the growth by assumption. A lack of deposition by the precursor alone, or a window's upper end, is therefore no sign that it's stable. In the other limit, if its carbon can also become graphite with no barrier, which may be too easy, the precursor alone first goes on depositing at 325 °C in rev-vdW-DF2. Only bare C atoms and chains become graphite, so any other fragments can jam the face, and delay that by over 100 K. RhO2 leaves as fast as its vapour pressure in the model allows at 350 to 425 °C in RPBE. That rate is an upper bound, and the pressure can be several powers of ten off, so any etching, onset or end of growth there is unsure. In rev-vdW-DF2 at 50 to 75 and 325 to 650 °C the cycles leave over 1.5 units of adsorbed oxide on each nm². It's crowded by its footprint, a rough rule on which the growth can depend strongly. Near or below the simulated amounts of O*, DFT's layers rebuild the face or react, so their saturation is unsure, and a real face may go on reacting.", "rev-vdW-DF2": 150.0, "r²SCAN+rVV10": 25.0, "optB88-vdW": 150.0, "RPBE": 250.0}], "agreement": {"margin": 25.0, "all methods but RPBE": {"on_each_member's_sign": {"agree": 2, "disagree": 0, "too_close_to_tell": 1}, "on_each_pair's_order": {"agree": 2, "disagree": 0, "too_close_to_tell": 1}}, "all methods": {"on_each_member's_sign": {"agree": 2, "disagree": 0, "too_close_to_tell": 1}, "on_each_pair's_order": {"agree": 0, "disagree": 1, "too_close_to_tell": 2}}, "r²SCAN+rVV10 against rev-vdW-DF2": {"on_each_member's_sign": {"agree": 2, "disagree": 0, "too_close_to_tell": 1}, "on_each_pair's_order": {"agree": 2, "disagree": 0, "too_close_to_tell": 1}, "mean_difference": -58.3, "mean_absolute_difference_as_percent_of_the_mean_size": 26.9, "mean_absolute_difference_in_changes_between_members_as_percent_of_their_mean_size": 125.0}, "optB88-vdW against rev-vdW-DF2": {"on_each_member's_sign": {"agree": 3, "disagree": 0}, "on_each_pair's_order": {"agree": 2, "disagree": 0, "too_close_to_tell": 1}, "mean_difference": -16.7, "mean_absolute_difference_as_percent_of_the_mean_size": 7.7, "mean_absolute_difference_in_changes_between_members_as_percent_of_their_mean_size": 25.0}, "RPBE against rev-vdW-DF2": {"on_each_member's_sign": {"agree": 3, "disagree": 0}, "on_each_pair's_order": {"agree": 0, "disagree": 1, "too_close_to_tell": 2}, "mean_difference": 0.0, "mean_absolute_difference_as_percent_of_the_mean_size": 30.8, "mean_absolute_difference_in_changes_between_members_as_percent_of_their_mean_size": 175.0}}}]}